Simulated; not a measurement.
{"molecule": "SO2I", "what": "How iododioxosulfur ionises, takes up an electron and breaks into ions, in the gas", "formula": "IO2S", "about": "Each species is calculated as one molecule in vacuum, in its lowest form found. Molecules are chosen to fill series, and some have never been made.", "method": {"program": "PySCF 2.15.1, with density fitting. Our own code converges most of its orbitals, by direct minimisation, moves the atoms, and does some of its sums in a faster order.", "structures": "Relaxed in ωB97X-D3(BJ) and def2-TZVP (def2-SVP on C and H past 12 atoms), with core potentials beyond Kr, and with diffuse s and p functions for an anion. Differences of its forces gave the harmonic vibrations. Hirshfeld's charges and spins rest on spherical, spin-restricted Hartree–Fock atoms in their ground configurations, with fractional fillings.", "search": "A neutral's shapes, conformers and spins were searched with the learned potential OrbMol-v2, and then with DFT. Each ion was relaxed in its likely spins, first in def2-SVP, from the neutral's structure, from forms that the potential proposed and, with up to 8 atoms, from stretched and bent ones. It's the lowest form that any start reached, even if its bonds changed. Other isomers weren't searched for, and may lie lower."}, "no_result": "No intact minimum of SO2I was found: in ωB97X-D3(BJ) it relaxed to a form with a broken S–I bond (3.68 Å).", "run_times": ["search over shapes, conformers and spins, with the learned potential OrbMol-v2, 3 runs (3 to 4 atoms): 10 to 18 s each on 4 vCPUs (AMD EPYC).", "ωB97X-D3(BJ) relaxations of a neutral species, in PySCF (4 atoms): 110 s on 4 vCPUs (AMD EPYC).", "ωB97X-D3(BJ) relaxations of a neutral species, with its vibrations, and its single points in four functionals and with spin–orbit coupling, in PySCF (3 atoms): 120 s on 4 vCPUs (AMD EPYC).", "CCSD(T) in a quadruple-zeta basis, in PySCF, 10 runs (1 to 3 atoms): 5 to 141 s each on 4 vCPUs (AMD EPYC, Intel Xeon).", "ωB97X-D3(BJ) relaxations of a neutral species, with its vibrations, and its single points in four functionals and with spin–orbit coupling, and its ions at that structure, its Hartree–Fock orbitals and its dipole in small fields, in PySCF, 3 runs (1 to 3 atoms): 36 to 90 s each on 4 vCPUs (AMD EPYC).", "ωB97X-D3(BJ) relaxations of a cation, with its vibrations, and its single points in four functionals and with spin–orbit coupling, in PySCF, 3 runs (1 to 3 atoms): 7 to 152 s each on 4 vCPUs (AMD EPYC).", "ωB97X-D3(BJ) relaxations of an anion, with its vibrations, and its single points in four functionals and with spin–orbit coupling, in PySCF, 3 runs (1 to 3 atoms): 10 to 70 s each on 4 vCPUs (AMD EPYC).", "search over the ions' shapes, conformers and spins, with the learned potential OrbMol-v2 (3 atoms): 15 s on 4 vCPUs (AMD EPYC)."]}